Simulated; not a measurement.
{"series": "Diffusion of B as an interstitial along grain boundaries of Al3Sc (L12)", "what_changes": "the boundary", "about": "These values are gathered from the members' own records, and the series may have further members that aren't given here. A pair of members is compared in the methods that have both. The methods disagree on it if two put it in opposite orders, each by more than any stated margin, and it's otherwise too close to tell if one is within that margin. Signs are counted likewise. A percentage is null where the mean size is within the margin. Agreement between methods doesn't show that they're right.", "quantities": [{"quantity": "migration barrier in the easiest direction, in eV", "methods_and_checks": ["r²SCAN forms and saddles in the DFT code, from a learned potential's search, with the other methods as single points on those structures, scaled to their own lattices. They're at 0 K, with one defect in a small periodic cell. Each migration barrier counts from the lowest state in its own cell, so a boundary that binds the mover can have a higher one than the crystal and still carry more. A migration barrier leaves out the cost of forming the defect. Antisites weren't sought beside a guest, while one of the host's own defects stands for any small group that was found with that atom less or more. Too few measurements could be compared to pass or fail our migration barriers in conducting compounds. The mean error of r²SCAN was 1.56 eV for 3 loosely measured activation energies of guests in films of TiN (205% of their size, with all of ours too high). Such measurements disagree widely, and a film may have open gaps between its grains."], "members": [{"member": "Σ11 (113)[1-10] symmetric tilt boundary", "r²SCAN": 1.65, "PBEsol": 1.68, "RPBE": 1.47}, {"member": "Σ5 (210)[001] symmetric tilt boundary", "r²SCAN": 0.78, "PBEsol": 0.75, "RPBE": 0.62}, {"member": "Σ3 (112)[1-10] symmetric tilt boundary", "r²SCAN": 1.4, "PBEsol": 1.33, "RPBE": 1.23}, {"member": "Σ5 (310)[001] symmetric tilt boundary", "r²SCAN": 0.91, "PBEsol": 0.82, "RPBE": 0.82}], "agreement": {"margin": 0.05, "all methods": {"on_each_member's_sign": {"agree": 4, "disagree": 0}, "on_each_pair's_order": {"agree": 6, "disagree": 0}}, "PBEsol against r²SCAN": {"on_each_member's_sign": {"agree": 4, "disagree": 0}, "on_each_pair's_order": {"agree": 6, "disagree": 0}, "mean_difference": -0.04, "mean_absolute_difference_as_percent_of_the_mean_size": 4.6, "mean_absolute_difference_in_changes_between_members_as_percent_of_their_mean_size": 12.9}, "RPBE against r²SCAN": {"on_each_member's_sign": {"agree": 4, "disagree": 0}, "on_each_pair's_order": {"agree": 6, "disagree": 0}, "mean_difference": -0.15, "mean_absolute_difference_as_percent_of_the_mean_size": 12.7, "mean_absolute_difference_in_changes_between_members_as_percent_of_their_mean_size": 9.0}}}, {"quantity": "segregation energy of the lowest state, in eV (negative where it's bound)", "methods_and_checks": ["r²SCAN forms and saddles in the DFT code, from a learned potential's search, with the other methods as single points on those structures, scaled to their own lattices. They're at 0 K, with one defect in a small periodic cell. Each migration barrier counts from the lowest state in its own cell, so a boundary that binds the mover can have a higher one than the crystal and still carry more. A migration barrier leaves out the cost of forming the defect. Antisites weren't sought beside a guest, while one of the host's own defects stands for any small group that was found with that atom less or more. Too few measurements could be compared to pass or fail our migration barriers in conducting compounds. The mean error of r²SCAN was 1.56 eV for 3 loosely measured activation energies of guests in films of TiN (205% of their size, with all of ours too high). Such measurements disagree widely, and a film may have open gaps between its grains."], "members": [{"member": "Σ11 (113)[1-10] symmetric tilt boundary", "r²SCAN": -1.52, "PBEsol": -1.48, "RPBE": -1.29}, {"member": "Σ5 (210)[001] symmetric tilt boundary", "r²SCAN": -0.89, "PBEsol": -0.96, "RPBE": -0.71}, {"member": "Σ3 (112)[1-10] symmetric tilt boundary", "r²SCAN": -1.2, "PBEsol": -1.16, "RPBE": -1.0}, {"member": "Σ5 (310)[001] symmetric tilt boundary", "r²SCAN": -1.05, "PBEsol": -1.01, "RPBE": -0.92}], "agreement": {"margin": 0.05, "all methods": {"on_each_member's_sign": {"agree": 4, "disagree": 0}, "on_each_pair's_order": {"agree": 5, "disagree": 0, "too_close_to_tell": 1}}, "PBEsol against r²SCAN": {"on_each_member's_sign": {"agree": 4, "disagree": 0}, "on_each_pair's_order": {"agree": 5, "disagree": 0, "too_close_to_tell": 1}, "mean_difference": 0.0125, "mean_absolute_difference_as_percent_of_the_mean_size": 4.1, "mean_absolute_difference_in_changes_between_members_as_percent_of_their_mean_size": 16.2}, "RPBE against r²SCAN": {"on_each_member's_sign": {"agree": 4, "disagree": 0}, "on_each_pair's_order": {"agree": 6, "disagree": 0}, "mean_difference": 0.185, "mean_absolute_difference_as_percent_of_the_mean_size": 15.9, "mean_absolute_difference_in_changes_between_members_as_percent_of_their_mean_size": 15.7}}}, {"quantity": "migration barrier in the easiest direction less the perfect crystal's, in eV", "methods_and_checks": ["r²SCAN forms and saddles in the DFT code, from a learned potential's search, with the other methods as single points on those structures, scaled to their own lattices. They're at 0 K, with one defect in a small periodic cell. Each migration barrier counts from the lowest state in its own cell, so a boundary that binds the mover can have a higher one than the crystal and still carry more. A migration barrier leaves out the cost of forming the defect. Antisites weren't sought beside a guest, while one of the host's own defects stands for any small group that was found with that atom less or more. Too few measurements could be compared to pass or fail our migration barriers in conducting compounds. The mean error of r²SCAN was 1.56 eV for 3 loosely measured activation energies of guests in films of TiN (205% of their size, with all of ours too high). Such measurements disagree widely, and a film may have open gaps between its grains."], "members": [{"member": "Σ11 (113)[1-10] symmetric tilt boundary", "r²SCAN": -0.08, "PBEsol": 0.04, "RPBE": -0.1}, {"member": "Σ5 (210)[001] symmetric tilt boundary", "r²SCAN": -0.96, "PBEsol": -0.89, "RPBE": -0.94}, {"member": "Σ3 (112)[1-10] symmetric tilt boundary", "r²SCAN": -0.33, "PBEsol": -0.31, "RPBE": -0.34}, {"member": "Σ5 (310)[001] symmetric tilt boundary", "r²SCAN": -0.82, "PBEsol": -0.82, "RPBE": -0.75}], "agreement": {"margin": 0.05, "all methods": {"on_each_member's_sign": {"agree": 3, "disagree": 0, "too_close_to_tell": 1}, "on_each_pair's_order": {"agree": 6, "disagree": 0}}, "PBEsol against r²SCAN": {"on_each_member's_sign": {"agree": 3, "disagree": 0, "too_close_to_tell": 1}, "on_each_pair's_order": {"agree": 6, "disagree": 0}, "mean_difference": 0.0525, "mean_absolute_difference_as_percent_of_the_mean_size": 9.6, "mean_absolute_difference_in_changes_between_members_as_percent_of_their_mean_size": 13.1}, "RPBE against r²SCAN": {"on_each_member's_sign": {"agree": 4, "disagree": 0}, "on_each_pair's_order": {"agree": 6, "disagree": 0}, "mean_difference": 0.015, "mean_absolute_difference_as_percent_of_the_mean_size": 5.5, "mean_absolute_difference_in_changes_between_members_as_percent_of_their_mean_size": 9.6}}}, {"quantity": "activation energy of that mover's dilute flux in the easiest direction less the perfect crystal's, in eV (with the segregation energy counted)", "methods_and_checks": ["r²SCAN forms and saddles in the DFT code, from a learned potential's search, with the other methods as single points on those structures, scaled to their own lattices. They're at 0 K, with one defect in a small periodic cell. Each migration barrier counts from the lowest state in its own cell, so a boundary that binds the mover can have a higher one than the crystal and still carry more. A migration barrier leaves out the cost of forming the defect. Antisites weren't sought beside a guest, while one of the host's own defects stands for any small group that was found with that atom less or more. Too few measurements could be compared to pass or fail our migration barriers in conducting compounds. The mean error of r²SCAN was 1.56 eV for 3 loosely measured activation energies of guests in films of TiN (205% of their size, with all of ours too high). Such measurements disagree widely, and a film may have open gaps between its grains."], "members": [{"member": "Σ11 (113)[1-10] symmetric tilt boundary", "r²SCAN": -1.61, "PBEsol": -1.44, "RPBE": -1.39}, {"member": "Σ5 (210)[001] symmetric tilt boundary", "r²SCAN": -1.85, "PBEsol": -1.85, "RPBE": -1.66}, {"member": "Σ3 (112)[1-10] symmetric tilt boundary", "r²SCAN": -1.54, "PBEsol": -1.47, "RPBE": -1.34}, {"member": "Σ5 (310)[001] symmetric tilt boundary", "r²SCAN": -1.87, "PBEsol": -1.83, "RPBE": -1.67}], "agreement": {"margin": 0.05, "all methods": {"on_each_member's_sign": {"agree": 4, "disagree": 0}, "on_each_pair's_order": {"agree": 4, "disagree": 0, "too_close_to_tell": 2}}, "PBEsol against r²SCAN": {"on_each_member's_sign": {"agree": 4, "disagree": 0}, "on_each_pair's_order": {"agree": 4, "disagree": 0, "too_close_to_tell": 2}, "mean_difference": 0.07, "mean_absolute_difference_as_percent_of_the_mean_size": 4.1, "mean_absolute_difference_in_changes_between_members_as_percent_of_their_mean_size": 43.9}, "RPBE against r²SCAN": {"on_each_member's_sign": {"agree": 4, "disagree": 0}, "on_each_pair's_order": {"agree": 4, "disagree": 0, "too_close_to_tell": 2}, "mean_difference": 0.203, "mean_absolute_difference_as_percent_of_the_mean_size": 11.8, "mean_absolute_difference_in_changes_between_members_as_percent_of_their_mean_size": 7.3}}}]}